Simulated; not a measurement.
{"material": "Pnma NaMgF₃(010) on I-42d ZnSiAs₂(100)", "family": "junctions of semiconductors and insulators", "design": {"substrate": "ZnSiAs2", "film": "NaMgF3", "fit": 1}, "method": "One abrupt interface between two stoichiometric slabs in vacuum, at 0 K, with the film strained to the substrate. Indices are on the axes of each space group's standard setting. Each crystal was relaxed beforehand in r²SCAN+rVV10 in VASP. The learned potential PET-MAD ranked its faces and endings, and with D3 chose the arrangement, and but for magnetic metals and some other magnets set the film's thinning and inner displacements and each slab's far face, which DFT holds as they are. r²SCAN+rVV10 in our DFT code (PAW, 480 eV, dipole correction) relaxed up to 6 Å on each side of the interface, and the same atoms of each slab alone, for up to three pairs of endings. The values are those of the pair with the highest work of separation less the cost of its two cuts, which is the potential's less what the bare slabs gain in DFT. Band edges are those of the unstrained bulk crystals in HSE06, plus any spin–orbit shift from r²SCAN in VASP, lined up by the atoms' potentials in each slab's middle, and followed to the interface along any field there.", "check_against_measurements": {"summary": "The valence offsets were compared with published measurements on 103 pairs, whatever face was measured, and the conduction offsets on 40, many of them derived from measured gaps. They were 0.91 and 0.93 eV off (root mean square). Half of the valence offsets were within 0.38 eV, but 19 missed by over 1 eV, and the worst by 3.9 eV. Sorted afterwards, those with a face that is said to be made neutral by a partly filled plane, or with a warning of a field, did no better than predicting no change, and those with a gap of over 6 eV were about 1.2 eV off. The work and the dipole are unchecked. About a fifth of the library was added after this comparison: most of its magnets, ordered alloys and semimetals, every crystal of over 24 atoms, and those with Pr, Nd or a noble gas.", "properties": {"valence offset": {"bar": "missed, with a mean error in a change of 0.92 eV, against a bar of 0.35 and 1.76 for predicting no change", "least_change_taken_as_resolved": "0.95 eV"}, "conduction offset": {"bar": "missed, with a mean error in a change of 0.70 eV, against a bar of 0.35 and 1.42 for predicting no change", "least_change_taken_as_resolved": "0.95 eV"}}}, "warnings": ["Nothing tests how far the two crystals would react in time, or whether this interface could be grown. Other faces, endings or oxygen contents can give very different values."], "caution": "Some of these results are doubtful; see the notes after them.", "substrate": {"formula": "ZnSiAs2", "space_group": "I-42d", "lattice_lengths_A": [5.592, 5.592, 10.902], "face": "(100)", "cells_in_the_ending": 1, "outer_planes_before_relaxing": "As₂, Zn₂Si₂ at 1.4 Å, As₄ at 2.8 Å (the cut goes through a plane of As₄, and leaves it partly filled, with As₂)", "on_the_relaxed_bare_face": "each element's outermost atom lies at a depth of 0.0 Å for As, 1.5 Å for Si and 1.6 Å for Zn", "hse06_gap_eV": 1.69, "r2scan_rvv10_gap_without_spin_orbit_coupling_eV": 1.37, "spin_orbit_coupling_included": true, "bare_ionisation_energy_eV": 5.29, "bare_electron_affinity_eV": 3.59}, "film": {"formula": "NaMgF3", "space_group": "Pnma", "lattice_lengths_A": [5.442, 7.553, 5.269], "face": "(010)", "cells_in_the_ending": 1, "outer_planes_before_relaxing": "F₂, Mg₂ at 0.4 Å, F₂ at 0.8 Å, Na₂F₂ at 2.3 Å", "on_the_relaxed_bare_face": "each element's outermost atom lies at a depth of 0.0 Å for F, 0.4 Å for Mg and 2.1 Å for Na", "note": "The lattice lengths are the unstrained crystal's, and the bare levels the strained film's.", "hse06_gap_eV": 9.61, "r2scan_rvv10_gap_without_spin_orbit_coupling_eV": 8.16, "spin_orbit_coupling_included": false, "bare_ionisation_energy_eV": 9.73, "bare_electron_affinity_eV": 0.12}, "fit": "2 cells of NaMgF₃(010) on 1 of ZnSiAs₂(100), with [100] along [010], in 61.0 Å² and 164 atoms; the film is strained by +3.5% and +2.8% in the plane and −1.5% along its normal", "values": {"valence_offset_eV": -3.89, "conduction_offset_eV": 4.03, "work_of_separation_J_per_m2": 0.25, "shortest_distance_across_A": 2.8, "interface_dipole_eV": 0.56, "alignment": "straddling (type I), with the lower conduction edge in ZnSiAs₂ and the higher valence edge in ZnSiAs₂"}, "standard_errors": {}, "definitions": {"valence_offset_eV": "The film's valence edge less the substrate's.", "conduction_offset_eV": "The film's conduction edge less the substrate's.", "work_of_separation_J_per_m2": "The energy to part the interface into two relaxed slabs, with the film still strained.", "shortest_distance_across_A": "The shortest distance between an atom of the substrate and one of the film.", "interface_dipole_eV": "How far joining raises the film's levels against the substrate's, from where a common vacuum level puts them."}, "search": ["the learned potential PET-MAD, with D3's dispersion, relaxed 32 placings of 2 pairs of endings, and has a work of separation of 0.29 J/m² for this one", "ZnSiAs₂ ends, before relaxing and in one cell of its face, in As₂, Zn₂Si₂ at 1.4 Å, As₄ at 2.8 Å (the cut goes through a plane of As₄, and leaves it partly filled, with As₂)", "NaMgF₃ ends, before relaxing and in one cell of its face, in F₂, Mg₂ at 0.4 Å, F₂ at 0.8 Å, Na₂F₂ at 2.3 Å"], "other_endings": ["in the same DFT with NaMgF₃ ending in Na₂F₂, F₂ at 1.5 Å, Mg₂ at 1.9 Å, F₂ at 2.3 Å, which ranks 0.06 J/m² behind: valence offset −4.25 eV, conduction offset +3.67 eV, dipole −0.09 eV and work of separation 0.18 J/m², with a bare ionisation energy of 9.45 eV for NaMgF₃ and Na–As nearest across (its joined cell's furthest atom, of Zn, moved 1.15 Å)"], "bonding": "shortest distance across 2.80 Å (Mg–As, the film's atom first); contacts within 1.17 times their covalent radii and 0.7 Å of both atoms' shortest: Mg–As 3.3 per nm² at 2.80–2.92 Å", "structure": {"cell_A": [[5.592, 0.0, 0.0], [0.0, 10.902, 0.0], [0.0, 0.0, 56.0]], "symbols": "As As Zn Zn Si Si As As As As Zn Zn Si Si As As As As Zn Zn Si Si As As As As Zn Zn Si Si As As As As Zn Zn Si Si As As As As Zn Zn Si Si As As As As Zn Zn Si Si As As As As Zn Zn Si Si As As Na Na F F F F Mg Mg F F Na Na F F F F Mg Mg F F Na Na F F F F Mg Mg F F Na Na F F F F Mg Mg F F Na Na F F F F Mg Mg F F Na Na F F F F Mg Mg F F Na Na F F F F Mg Mg F F Na Na F F F F Mg Mg F F Na Na F F F F Mg Mg F F Na Na F F F F Mg Mg F F", "substrate_atoms": 64, "positions_from_the_learned_potential_A": [[1.09, 0.59, 7.06], [4.82, 9.71, 7.22], [2.11, 6.35, 8.85], [0.36, 2.21, 8.72], [2.85, 10.7, 8.54], [0.4, 8.13, 8.69], [1.54, 9.56, 10.13], [4.31, 6.88, 9.86], [4.02, 1.4, 9.88], [1.39, 4.14, 9.89], [5.53, 0.07, 11.33], [2.88, 8.11, 11.42], [5.54, 5.44, 11.29], [2.77, 2.78, 11.31], [4.19, 4.09, 12.66], [1.47, 1.36, 12.73], [1.33, 6.81, 12.73], [4.19, 9.54, 12.8], [2.8, 5.45, 14.13], [5.59, 2.73, 14.13], [2.8, 10.9, 14.13], [5.59, 8.18, 14.13], [1.4, 9.54, 15.46], [4.26, 6.81, 15.53], [4.12, 1.36, 15.53], [1.4, 4.09, 15.6], [5.59, 10.9, 16.92], [2.8, 8.18, 16.92], [5.59, 5.45, 16.92], [2.8, 2.73, 16.92], [4.19, 4.09, 18.25], [1.47, 1.36, 18.32], [1.33, 6.81, 18.32], [4.19, 9.54, 18.39], [2.8, 5.45, 19.72], [5.59, 2.73, 19.72], [2.8, 10.9, 19.72], [5.59, 8.18, 19.72], [1.4, 9.54, 21.05], [4.26, 6.81, 21.12], [4.12, 1.36, 21.12], [1.4, 4.09, 21.19], [5.59, 10.9, 22.52], [2.8, 8.18, 22.52], [5.59, 5.45, 22.52], [2.8, 2.73, 22.52], [4.16, 4.11, 23.83], [1.51, 1.28, 23.92], [1.34, 6.86, 23.92], [4.21, 9.53, 23.98], [2.83, 5.53, 25.32], [5.51, 2.64, 25.15], [2.88, 10.85, 25.38], [0.03, 8.23, 25.34], [1.4, 9.59, 26.78], [4.38, 6.84, 26.76], [4.1, 1.42, 26.77], [1.27, 4.05, 26.48], [0.66, 0.88, 27.83], [2.46, 7.68, 27.91], [5.53, 5.21, 28.05], [2.4, 2.61, 27.95], [3.58, 4.24, 29.36], [1.71, 6.01, 29.46], [4.46, 6.61, 48.73], [1.66, 3.65, 48.73], [1.1, 6.97, 48.94], [3.89, 8.75, 48.94], [0.17, 4.87, 47.45], [2.97, 5.39, 47.45], [4.12, 3.78, 47.09], [1.33, 6.48, 47.09], [2.47, 8.1, 46.69], [5.26, 7.61, 46.69], [3.81, 6.56, 45.18], [1.02, 9.15, 45.17], [1.49, 5.96, 45.2], [4.29, 4.3, 45.2], [5.27, 7.6, 43.7], [2.47, 8.1, 43.7], [1.31, 6.49, 43.33], [4.11, 3.76, 43.33], [2.95, 5.37, 42.96], [0.16, 4.88, 42.96], [4.41, 6.42, 41.47], [1.61, 3.83, 41.47], [1.14, 7.02, 41.47], [3.95, 8.68, 41.47], [0.16, 4.88, 39.98], [2.96, 5.37, 39.98], [4.11, 3.76, 39.61], [1.32, 6.49, 39.61], [2.47, 8.1, 39.25], [5.27, 7.6, 39.24], [3.81, 6.56, 37.75], [1.02, 9.15, 37.75], [1.49, 5.96, 37.75], [4.28, 4.3, 37.75], [5.3, 7.64, 36.3], [2.5, 8.08, 36.26], [1.3, 6.49, 35.88], [4.1, 3.77, 35.88], [2.93, 5.36, 35.49], [0.14, 4.9, 35.49], [4.33, 6.4, 33.9], [1.52, 3.88, 33.9], [1.12, 7.03, 34.01], [4.01, 8.7, 34.03], [5.59, 5.03, 32.4], [2.8, 5.24, 32.47], [4.12, 3.7, 32.13], [1.31, 6.56, 32.13], [2.59, 8.04, 31.85], [5.38, 7.76, 31.7], [4.46, 1.16, 48.73], [1.66, 9.11, 48.73], [1.1, 1.52, 48.94], [3.89, 3.29, 48.94], [0.17, 10.32, 47.45], [2.97, 10.84, 47.45], [4.12, 9.23, 47.09], [1.33, 1.03, 47.09], [2.47, 2.65, 46.69], [5.26, 2.15, 46.69], [3.81, 1.11, 45.18], [1.02, 3.7, 45.17], [1.49, 0.51, 45.2], [4.29, 9.75, 45.2], [5.27, 2.15, 43.7], [2.47, 2.65, 43.7], [1.31, 1.04, 43.33], [4.11, 9.22, 43.33], [2.95, 10.83, 42.96], [0.16, 10.33, 42.96], [4.41, 0.97, 41.47], [1.61, 9.28, 41.47], [1.14, 1.57, 41.47], [3.95, 3.23, 41.47], [0.16, 10.33, 39.98], [2.96, 10.82, 39.98], [4.11, 9.22, 39.61], [1.32, 1.04, 39.61], [2.47, 2.65, 39.25], [5.27, 2.15, 39.24], [3.81, 1.11, 37.75], [1.02, 3.7, 37.75], [1.49, 0.51, 37.75], [4.28, 9.75, 37.75], [5.29, 2.18, 36.28], [2.5, 2.62, 36.27], [1.31, 1.04, 35.89], [4.11, 9.22, 35.89], [2.93, 10.81, 35.48], [0.14, 10.36, 35.48], [4.34, 0.96, 33.93], [1.54, 9.29, 33.89], [1.14, 1.59, 34.03], [3.99, 3.22, 34.01], [0.02, 10.5, 32.33], [2.82, 10.7, 32.37], [4.13, 9.17, 32.18], [1.32, 1.12, 32.18], [2.57, 2.52, 31.79], [5.39, 2.26, 31.7]], "relaxed_positions_A": [[1.09, 0.59, 7.06], [4.82, 9.71, 7.22], [2.11, 6.35, 8.85], [0.36, 2.21, 8.72], [2.85, 10.7, 8.54], [0.4, 8.13, 8.69], [1.54, 9.56, 10.13], [4.31, 6.88, 9.86], [4.02, 1.4, 9.88], [1.39, 4.14, 9.89], [5.53, 0.07, 11.33], [2.88, 8.11, 11.42], [5.54, 5.44, 11.29], [2.77, 2.78, 11.31], [4.19, 4.09, 12.66], [1.47, 1.36, 12.73], [1.33, 6.81, 12.73], [4.19, 9.54, 12.8], [2.8, 5.45, 14.13], [5.59, 2.73, 14.13], [2.8, 10.9, 14.13], [5.59, 8.18, 14.13], [1.4, 9.54, 15.46], [4.26, 6.81, 15.53], [4.12, 1.36, 15.53], [1.4, 4.09, 15.6], [5.59, 10.9, 16.92], [2.8, 8.18, 16.92], [5.59, 5.45, 16.92], [2.8, 2.73, 16.92], [4.19, 4.09, 18.25], [1.47, 1.36, 18.32], [1.33, 6.81, 18.32], [4.19, 9.54, 18.39], [2.8, 5.45, 19.72], [5.59, 2.73, 19.72], [2.8, 10.9, 19.72], [5.59, 8.18, 19.72], [1.4, 9.54, 21.05], [4.26, 6.81, 21.12], [4.12, 1.36, 21.12], [1.4, 4.09, 21.19], [5.59, 10.9, 22.52], [2.8, 8.18, 22.52], [5.59, 5.45, 22.52], [2.8, 2.73, 22.52], [4.16, 4.11, 23.82], [1.53, 1.28, 23.92], [1.34, 6.85, 23.92], [4.22, 9.53, 23.98], [2.82, 5.51, 25.33], [5.49, 2.61, 25.15], [2.88, 10.85, 25.38], [0.03, 8.24, 25.34], [1.4, 9.6, 26.78], [4.37, 6.85, 26.74], [4.1, 1.4, 26.78], [1.26, 4.03, 26.47], [0.67, 0.89, 27.85], [2.45, 7.69, 27.91], [5.53, 5.22, 28.01], [2.41, 2.61, 27.95], [3.57, 4.28, 29.33], [1.72, 6.0, 29.44], [4.46, 6.61, 48.73], [1.66, 3.66, 48.73], [1.1, 6.97, 48.94], [3.9, 8.75, 48.94], [0.17, 4.87, 47.45], [2.97, 5.39, 47.45], [4.13, 3.78, 47.09], [1.33, 6.48, 47.09], [2.47, 8.11, 46.69], [5.27, 7.61, 46.69], [3.82, 6.56, 45.18], [1.02, 9.15, 45.18], [1.49, 5.96, 45.21], [4.29, 4.3, 45.21], [5.27, 7.61, 43.7], [2.47, 8.1, 43.7], [1.32, 6.49, 43.33], [4.11, 3.77, 43.33], [2.96, 5.38, 42.96], [0.16, 4.88, 42.97], [4.41, 6.42, 41.47], [1.61, 3.83, 41.47], [1.14, 7.02, 41.47], [3.95, 8.68, 41.47], [0.16, 4.88, 39.98], [2.96, 5.38, 39.98], [4.12, 3.77, 39.61], [1.32, 6.49, 39.61], [2.47, 8.1, 39.25], [5.27, 7.61, 39.24], [3.82, 6.56, 37.76], [1.03, 9.15, 37.76], [1.5, 5.96, 37.76], [4.28, 4.3, 37.76], [5.29, 7.64, 36.29], [2.49, 8.08, 36.26], [1.3, 6.5, 35.88], [4.1, 3.77, 35.88], [2.93, 5.36, 35.49], [0.13, 4.9, 35.49], [4.33, 6.39, 33.92], [1.54, 3.87, 33.92], [1.13, 7.04, 34.02], [3.98, 8.69, 34.03], [5.6, 5.03, 32.42], [2.82, 5.25, 32.49], [4.12, 3.71, 32.14], [1.32, 6.57, 32.15], [2.58, 8.04, 31.81], [5.37, 7.75, 31.71], [4.46, 1.16, 48.73], [1.66, 9.11, 48.73], [1.1, 1.52, 48.94], [3.9, 3.3, 48.94], [0.17, 10.32, 47.45], [2.97, 10.85, 47.45], [4.13, 9.24, 47.09], [1.33, 1.03, 47.09], [2.47, 2.66, 46.69], [5.27, 2.16, 46.69], [3.82, 1.11, 45.18], [1.02, 3.7, 45.18], [1.49, 0.51, 45.21], [4.29, 9.75, 45.21], [5.27, 2.16, 43.7], [2.47, 2.65, 43.7], [1.32, 1.04, 43.33], [4.11, 9.22, 43.33], [2.96, 10.83, 42.96], [0.16, 10.33, 42.97], [4.41, 0.97, 41.47], [1.61, 9.28, 41.47], [1.14, 1.57, 41.47], [3.95, 3.23, 41.47], [0.16, 10.33, 39.98], [2.96, 10.83, 39.98], [4.12, 9.22, 39.61], [1.32, 1.04, 39.61], [2.47, 2.65, 39.25], [5.27, 2.16, 39.24], [3.82, 1.11, 37.76], [1.03, 3.7, 37.76], [1.5, 0.51, 37.76], [4.28, 9.76, 37.76], [5.28, 2.18, 36.28], [2.49, 2.63, 36.26], [1.3, 1.05, 35.89], [4.1, 9.22, 35.89], [2.93, 10.81, 35.47], [0.13, 10.36, 35.48], [4.33, 0.96, 33.93], [1.55, 9.3, 33.91], [1.13, 1.59, 34.03], [3.98, 3.22, 34.01], [0.02, 10.49, 32.35], [2.82, 10.7, 32.37], [4.13, 9.16, 32.19], [1.31, 1.13, 32.18], [2.57, 2.53, 31.79], [5.39, 2.26, 31.7]], "largest_force_eV_per_A": 0.062}, "notes_on_the_results": {"known_limit": "Our DFT code often warns that a k-mesh, which is shifted off Γ, lacks the crystal's symmetry. For 107 bulk crystals with that warning, the HSE06 gaps were within 0.1 eV of VASP's. Its effect on the slabs is untested. ", "warnings": ["ZnSiAs₂'s bare levels, and so the dipole, are those of its partly filled plane, and may be far from a real surface's. So may the line-up, where the crystals hardly bond."]}, "run_times": ["structure search with the learned potential PET-MAD and D3 (164 atoms): 459 s on 16 vCPUs (AMD EPYC).", "r²SCAN+rVV10 potentials and edges of a bulk crystal in our DFT code, 2 runs (8 to 20 atoms): 5 to 8 s each on 16 vCPUs (AMD EPYC).", "HSE06 band edges of a bulk crystal in our DFT code, 2 runs (8 to 20 atoms): 13 to 18 s each on 16 vCPUs (AMD EPYC, Intel Xeon).", "r²SCAN+rVV10 relaxation of a slab in our DFT code, 5 runs (64 to 164 atoms): 47 to 493 s each on 16 vCPUs (AMD EPYC, Intel Xeon).", "r²SCAN+rVV10 single point of a slab in our DFT code, 5 runs (64 to 164 atoms): 32 to 180 s each on 16 vCPUs (AMD EPYC, Intel Xeon)."]}